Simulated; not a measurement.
{"material": "Pm-3m CoGa(110) on P-3m1 Sm₂O₂Se(01-11)", "family": "metals on semiconductors and insulators", "design": {"substrate": "Sm2O2Se", "film": "CoGa", "fit": 1}, "method": "One abrupt interface between two stoichiometric slabs in vacuum, at 0 K, with the film strained to the substrate. Indices are on the axes of each space group's standard setting. Each crystal was relaxed beforehand in r²SCAN+rVV10 in VASP. The learned potential PET-MAD ranked its faces and endings, and with D3 chose the arrangement, and but for magnetic metals and some other magnets set the film's thinning and inner displacements and each slab's far face, which DFT holds as they are. r²SCAN+rVV10 in our DFT code (PAW, 480 eV, dipole correction) relaxed up to 6 Å on each side of the interface, and the same atoms of each slab alone, for up to three pairs of endings. The values are those of the pair with the highest work of separation less the cost of its two cuts, which is the potential's less what the bare slabs gain in DFT. Band edges are those of the unstrained bulk crystals in HSE06, plus any spin–orbit shift from r²SCAN in VASP, lined up by the atoms' potentials in each slab's middle, and followed to the interface along any field there.", "check_against_measurements": {"summary": "The barriers were compared with published measurements on 249 pairs, whatever face was measured and with a pair's two barriers related by its measured gap, and were 0.45 eV off for electrons and 0.53 for holes (root mean square), with the largest misses on wide gaps. Their differences between two substrates under one metal beat predicting none, though for electrons only narrowly without the gaps of over 5 eV, but those between two metals on one substrate didn't: they were 0.44 eV off against 0.38, though 70% of those measured at 0.2 eV or more had the right sign. The works were compared with those of 62 pairs, mostly from liquid drops on ceramics or glass and then raised by 28% (the median by which the solid metals' calculated surface energies exceed their liquids' measured surface tensions), and were 0.76 J/m² too high on average, most of all on nitrides, SiC and diamond, and their differences were worse than predicting none (1.04 against 0.54 J/m²). The dipole is unchecked. Where two metals' barriers were calculated to differ by 0.65 eV or more, the measured difference was typically a third of that, so a ranking of metals is the calculation's, and may not hold in real contacts. The 25 electron barriers that were calculated at 0.6 eV or less, with 1.5 eV or more for holes, were 0.5 eV too low on average. About a fifth of the library was added after this comparison: most of its magnets, ordered alloys and semimetals, every crystal of over 24 atoms, and those with Pr, Nd or a noble gas. Eleven electron barriers with those metals, seven of them Cr's, were then 0.77 eV off, or 0.43 without Cr on BN, which was 2.2 eV too low. Three more were stopped unfinished.", "properties": {"electron barrier": {"bar": "missed, with an error in a change of substrate of 0.63 eV, against a bar of 0.40 and 1.31 for predicting no change", "least_change_taken_as_resolved": "0.65 eV"}, "hole barrier": {"bar": "missed, with an error in a change of substrate of 0.80 eV, against a bar of 0.40 and 1.71 for predicting no change", "least_change_taken_as_resolved": "0.8 eV"}}, "failed": {"a barrier's change between two metals on one substrate": "an error of 0.44 eV, against a bar of 0.40 and 0.38 for predicting no change", "work of separation": "an error in a change of 1.04 J/m², against a bar of 0.45 and 0.54 for predicting no change"}}, "known_limit": "Against measurements of liquid metals on crystals with a gap, this method's works of separation did worse than predicting no change. They are those of ideal, clean faces, and can be many times the measured ones, above all on diamond, SiC and nitrides. Where our DFT code holds a lanthanide's 4f shell in the core, it uses pslibrary's PAW files with an added f projector. That projector was set by agreement with VASP, so a repeat in VASP isn't wholly independent.", "warnings": ["CoGa is taken to have no magnetic order, and so has no spin here, whether or not r²SCAN would give it a moment.", "The 4f electrons of Sm are held in the core, as for a trivalent atom, by pslibrary's PAW files with an added f projector that was set by agreement with VASP.", "Nothing tests how far the two crystals would react in time, or whether this interface could be grown. Other faces, endings or oxygen contents can give very different values."], "caution": "Some of these results are doubtful; see the notes after them.", "substrate": {"formula": "Sm2O2Se", "space_group": "P-3m1", "lattice_lengths_A": [3.927, 3.927, 6.93], "face": "(01-11)", "cells_in_the_ending": 1, "outer_planes_before_relaxing": "O, Sm₂Se at 0.9 Å, O at 1.8 Å", "on_the_relaxed_bare_face": "each element's outermost atom lies at a depth of 0.0 Å for O, 0.5 Å for Se and 0.6 Å for Sm", "hse06_gap_eV": 2.97, "r2scan_rvv10_gap_without_spin_orbit_coupling_eV": 2.46, "spin_orbit_coupling_included": true, "bare_ionisation_energy_eV": 5.16, "bare_electron_affinity_eV": 2.19}, "film": {"formula": "CoGa", "space_group": "Pm-3m", "lattice_lengths_A": [2.836, 2.836, 2.836], "face": "(110)", "cells_in_the_ending": 1, "outer_planes_before_relaxing": "CoGa, CoGa at 2.0 Å", "on_the_relaxed_bare_face": "each element's outermost atom lies at a depth of 0.0 Å for Ga and 0.3 Å for Co", "note": "The lattice lengths are the unstrained crystal's, and the bare levels the strained film's.", "bare_work_function_eV": 4.96}, "fit": "8 cells of CoGa(110) on 3 of Sm₂O₂Se(01-11), with [1-1-1] along [10-1-1], in 90.9 Å² and 186 atoms; the film is strained by +3.9% and −3.8% in the plane and −0.6% along its normal", "values": {"electron_barrier_eV": 1.41, "hole_barrier_eV": 1.57, "work_of_separation_J_per_m2": 1.05, "shortest_distance_across_A": 1.95, "interface_dipole_eV": 1.37}, "standard_errors": {}, "definitions": {"electron_barrier_eV": "The substrate's conduction edge less the Fermi level.", "hole_barrier_eV": "The Fermi level less the substrate's valence edge.", "work_of_separation_J_per_m2": "The energy to part the interface into two relaxed slabs, with the film still strained.", "shortest_distance_across_A": "The shortest distance between an atom of the substrate and one of the film.", "interface_dipole_eV": "How far joining raises the film's levels against the substrate's, from where a common vacuum level puts them."}, "search": ["the learned potential PET-MAD, with D3's dispersion, relaxed 32 placings, and has a work of separation of 1.13 J/m² for this one", "Sm₂O₂Se ends, before relaxing and in one cell of its face, in O, Sm₂Se at 0.9 Å, O at 1.8 Å", "CoGa ends, before relaxing and in one cell of its face, in CoGa, CoGa at 2.0 Å", "the potential has no spin, and was given Y in place of Sm"], "other_endings": [], "bonding": "shortest distance across 1.95 Å (Co–O, the film's atom first); contacts within 1.17 times their covalent radii and 0.7 Å of both atoms' shortest: Co–O 2.2 per nm² at 1.95 Å, Co–Se 4.4 per nm² at 2.51–2.64 Å, Ga–Se 1.1 per nm² at 2.64 Å, Ga–Sm 8.8 per nm² at 3.03–3.50 Å, Co–Sm 2.2 per nm² at 3.07 Å", "structure": {"cell_A": [[5.89, 7.72, 0.0], [-5.89, 7.72, 0.0], [0.0, 0.0, 43.2]], "symbols": "O Sm Se Sm O O Sm Se Sm O O Sm Se Sm O O Sm Se Sm O O Sm Se Sm O O Sm Se Sm O O Sm Se Sm O O Sm Se Sm O O Sm Se Sm O O Sm Se Sm O O Sm Se Sm O O Sm Se Sm O O Sm Se Sm O O Sm Se Sm O O Sm Se Sm O O Sm Se Sm O O Sm Se Sm O O Sm Se Sm O Co Ga Co Ga Co Ga Co Ga Co Ga Co Ga Co Ga Co Ga Co Ga Co Ga Co Ga Co Ga Co Ga Co Ga Co Ga Co Ga Co Ga Co Ga Co Ga Co Ga Co Ga Co Ga Co Ga Co Ga Co Ga Co Ga Co Ga Co Ga Co Ga Co Ga Co Ga Co Ga Co Ga Co Ga Co Ga Co Ga Co Ga Co Ga Co Ga Co Ga Co Ga Co Ga Co Ga Co Ga Co Ga Co Ga Co Ga Co Ga", "substrate_atoms": 90, "positions_from_the_learned_potential_A": [[1.96, 10.81, 7.47], [-0.0, 9.85, 7.99], [0.0, 15.11, 7.89], [1.96, 12.83, 8.35], [-0.0, 11.89, 9.04], [0.0, 9.29, 10.16], [1.96, 8.28, 10.83], [-3.93, 5.97, 11.05], [0.0, 11.34, 11.19], [1.97, 10.36, 11.86], [1.96, 7.82, 13.06], [-3.93, 6.79, 13.81], [-0.0, 12.21, 13.95], [1.96, 9.92, 14.08], [0.0, 8.88, 14.84], [-3.93, 6.33, 16.11], [0.0, 13.01, 16.87], [1.96, 10.72, 17.0], [-0.0, 8.42, 17.14], [0.0, 15.11, 17.89], [-0.01, 12.56, 19.08], [1.93, 11.6, 19.79], [-0.04, 9.21, 19.99], [-0.0, 14.67, 20.05], [-3.99, 6.0, 20.73], [1.81, 11.07, 21.95], [-0.05, 10.2, 22.72], [-1.97, 8.01, 23.47], [-3.96, 5.41, 22.92], [-0.09, 12.3, 23.48], [-1.96, 10.81, 7.47], [-3.93, 9.85, 7.99], [1.96, 7.4, 7.89], [-1.96, 12.83, 8.35], [1.96, 4.17, 9.04], [-3.93, 9.29, 10.16], [-1.96, 8.28, 10.83], [3.93, 5.97, 11.05], [1.96, 3.62, 11.19], [-1.96, 10.36, 11.86], [-1.96, 7.82, 13.06], [3.93, 6.79, 13.81], [1.96, 4.49, 13.95], [-1.96, 9.92, 14.08], [-3.93, 8.88, 14.84], [3.93, 6.33, 16.11], [1.96, 5.29, 16.87], [-1.96, 10.72, 17.0], [-3.93, 8.42, 17.14], [1.96, 7.39, 17.89], [1.97, 4.84, 19.08], [-1.97, 11.59, 19.75], [-3.89, 9.21, 19.98], [1.97, 6.95, 20.05], [3.92, 5.98, 20.7], [-1.97, 11.1, 21.92], [-3.89, 10.19, 22.72], [-0.06, 0.18, 23.07], [3.92, 5.49, 22.88], [2.04, 4.57, 23.48], [-0.0, 3.09, 7.47], [3.93, 9.85, 7.99], [-1.96, 7.4, 7.89], [-0.0, 5.11, 8.35], [-1.96, 4.17, 9.04], [3.93, 9.29, 10.16], [-0.0, 0.56, 10.83], [-0.0, 5.97, 11.05], [-1.96, 3.62, 11.19], [0.0, 2.64, 11.86], [-0.0, 0.1, 13.06], [0.0, 6.79, 13.81], [-1.96, 4.49, 13.95], [-0.0, 2.2, 14.08], [3.93, 8.88, 14.84], [-0.0, 6.33, 16.11], [-1.96, 5.29, 16.87], [-0.0, 3.0, 17.0], [3.93, 8.42, 17.14], [-1.96, 7.39, 17.89], [-1.97, 4.84, 19.08], [0.02, 3.88, 19.79], [3.92, 9.29, 19.94], [-1.96, 6.85, 20.07], [0.06, 5.99, 20.73], [0.14, 3.34, 21.95], [3.92, 10.28, 22.58], [2.01, 7.9, 23.07], [0.03, 5.41, 22.92], [-1.97, 4.76, 22.48], [-0.5, 6.5, 35.43], [-1.97, 4.57, 35.73], [-0.5, 4.57, 33.51], [-1.97, 6.5, 33.56], [-0.5, 6.5, 31.55], [-1.97, 4.57, 31.57], [-0.49, 4.56, 29.6], [-1.97, 6.51, 29.62], [-0.53, 6.52, 27.68], [-1.97, 4.55, 27.67], [-0.53, 4.58, 25.77], [-1.97, 6.43, 25.6], [-0.5, 10.36, 35.43], [-1.97, 8.43, 35.73], [-0.5, 8.43, 33.51], [-1.97, 10.36, 33.56], [-0.5, 10.36, 31.55], [-1.97, 8.43, 31.57], [-0.5, 8.45, 29.59], [-1.97, 10.37, 29.58], [-0.5, 10.39, 27.62], [-1.97, 8.46, 27.6], [-0.62, 8.56, 25.59], [-1.98, 10.53, 25.59], [2.44, 10.36, 35.43], [0.97, 8.43, 35.73], [2.44, 8.43, 33.51], [0.97, 10.36, 33.56], [2.44, 10.36, 31.55], [0.97, 8.43, 31.57], [2.44, 8.42, 29.57], [0.97, 10.36, 29.59], [2.45, 10.31, 27.64], [0.95, 8.44, 27.54], [2.38, 8.39, 25.47], [1.05, 10.37, 25.61], [-3.45, 6.5, 35.43], [0.97, 12.29, 35.73], [-3.45, 4.57, 33.51], [-4.92, 6.5, 33.56], [-3.45, 6.5, 31.55], [0.97, 12.29, 31.57], [-3.45, 4.56, 29.6], [-4.92, 6.51, 29.59], [-3.41, 6.53, 27.68], [0.97, 12.29, 27.6], [-3.41, 4.58, 25.77], [-4.81, 6.55, 25.66], [-3.45, 10.36, 35.43], [-4.92, 8.43, 35.73], [-3.45, 8.43, 33.51], [0.97, 2.64, 33.56], [-3.45, 10.36, 31.55], [-4.92, 8.43, 31.57], [-3.45, 8.45, 29.59], [0.97, 2.64, 29.59], [-3.44, 10.39, 27.62], [-4.9, 8.44, 27.54], [-3.32, 8.56, 25.59], [0.9, 2.65, 25.61], [2.44, 6.5, 35.43], [0.97, 4.57, 35.73], [2.44, 4.57, 33.51], [0.97, 6.5, 33.56], [2.44, 6.5, 31.55], [0.97, 4.57, 31.57], [2.45, 4.58, 29.58], [0.97, 6.51, 29.59], [2.42, 6.5, 27.61], [0.97, 4.57, 27.61], [2.29, 4.61, 25.44], [0.86, 6.55, 25.66], [-0.5, 14.22, 35.43], [-1.97, 12.29, 35.73], [-0.5, 12.29, 33.51], [3.92, 6.5, 33.56], [-0.5, 14.22, 31.55], [-1.97, 12.29, 31.57], [-0.5, 12.3, 29.58], [3.92, 6.5, 29.57], [-0.48, 14.22, 27.61], [-1.97, 12.31, 27.54], [-0.35, 12.32, 25.44], [3.92, 6.49, 25.67], [-0.5, 2.64, 35.43], [3.92, 8.43, 35.73], [-0.5, 0.71, 33.51], [-1.97, 2.64, 33.56], [-0.5, 2.64, 31.55], [3.92, 8.43, 31.57], [-0.5, 0.7, 29.57], [-1.97, 2.62, 29.6], [-0.51, 2.59, 27.64], [3.92, 8.41, 27.51], [-0.44, 0.67, 25.47], [-1.97, 2.64, 25.58]], "relaxed_positions_A": [[1.96, 10.81, 7.47], [-0.0, 9.85, 7.99], [0.0, 15.11, 7.89], [1.96, 12.83, 8.35], [-0.0, 11.89, 9.04], [0.0, 9.29, 10.16], [1.96, 8.28, 10.83], [-3.93, 5.97, 11.05], [0.0, 11.34, 11.19], [1.97, 10.36, 11.86], [1.96, 7.82, 13.06], [-3.93, 6.79, 13.81], [0.0, 12.21, 13.95], [1.96, 9.92, 14.08], [0.0, 8.88, 14.84], [-3.93, 6.33, 16.11], [0.0, 13.01, 16.87], [1.96, 10.72, 17.0], [0.0, 8.42, 17.14], [0.0, 15.11, 17.89], [-0.01, 12.56, 19.13], [1.95, 11.56, 19.93], [-0.03, 9.2, 20.09], [-0.02, 14.69, 20.14], [-4.03, 5.98, 20.88], [1.8, 11.01, 22.15], [-0.05, 10.09, 22.97], [-1.97, 7.86, 23.7], [-3.93, 5.41, 23.14], [-0.08, 12.22, 23.78], [-1.96, 10.81, 7.47], [-3.93, 9.85, 7.99], [1.96, 7.4, 7.89], [-1.96, 12.83, 8.35], [1.96, 4.17, 9.04], [-3.93, 9.29, 10.16], [-1.96, 8.28, 10.83], [3.93, 5.97, 11.05], [1.96, 3.62, 11.19], [-1.96, 10.36, 11.86], [-1.96, 7.82, 13.06], [3.93, 6.79, 13.81], [1.96, 4.49, 13.95], [-1.96, 9.92, 14.08], [-3.93, 8.88, 14.84], [3.93, 6.33, 16.11], [1.96, 5.29, 16.87], [-1.96, 10.72, 17.0], [-3.93, 8.42, 17.14], [1.96, 7.39, 17.89], [1.97, 4.84, 19.13], [-1.96, 11.52, 19.86], [-3.9, 9.2, 20.1], [1.98, 6.97, 20.14], [3.93, 5.94, 20.85], [-1.96, 11.05, 22.11], [-3.88, 10.09, 22.97], [-0.05, 0.12, 23.28], [3.93, 5.47, 23.08], [2.04, 4.5, 23.78], [-0.0, 3.09, 7.47], [3.93, 9.85, 7.99], [-1.96, 7.4, 7.89], [-0.0, 5.11, 8.35], [-1.96, 4.17, 9.04], [3.93, 9.29, 10.16], [-0.0, 0.56, 10.83], [-0.0, 5.97, 11.05], [-1.96, 3.62, 11.19], [0.0, 2.64, 11.86], [0.0, 0.1, 13.06], [0.0, 6.79, 13.81], [-1.96, 4.49, 13.95], [0.0, 2.2, 14.08], [3.93, 8.88, 14.84], [0.0, 6.33, 16.11], [-1.96, 5.29, 16.87], [0.0, 3.0, 17.0], [3.93, 8.42, 17.14], [-1.96, 7.39, 17.89], [-1.96, 4.85, 19.13], [0.01, 3.84, 19.93], [3.93, 9.27, 20.04], [-1.96, 6.83, 20.23], [0.1, 5.98, 20.88], [0.16, 3.29, 22.15], [3.93, 10.21, 22.78], [2.01, 7.84, 23.28], [-0.0, 5.41, 23.14], [-1.96, 4.75, 22.29], [-0.5, 6.42, 35.73], [-1.97, 4.5, 36.03], [-0.5, 4.49, 33.81], [-1.97, 6.42, 33.85], [-0.5, 6.42, 31.85], [-1.97, 4.5, 31.87], [-0.49, 4.48, 29.89], [-1.97, 6.43, 29.91], [-0.53, 6.44, 27.96], [-1.97, 4.46, 27.94], [-0.55, 4.5, 26.02], [-1.97, 6.36, 25.87], [-0.5, 10.28, 35.73], [-1.97, 8.36, 36.03], [-0.5, 8.35, 33.81], [-1.97, 10.28, 33.85], [-0.5, 10.28, 31.85], [-1.97, 8.36, 31.87], [-0.5, 8.37, 29.87], [-1.97, 10.3, 29.87], [-0.49, 10.31, 27.9], [-1.97, 8.38, 27.87], [-0.59, 8.45, 25.87], [-1.97, 10.41, 25.88], [2.45, 10.28, 35.73], [0.98, 8.36, 36.03], [2.45, 8.35, 33.81], [0.98, 10.28, 33.85], [2.45, 10.28, 31.85], [0.98, 8.36, 31.87], [2.45, 8.34, 29.85], [0.98, 10.28, 29.87], [2.46, 10.23, 27.92], [0.96, 8.36, 27.82], [2.4, 8.31, 25.71], [1.05, 10.29, 25.9], [-3.44, 6.42, 35.73], [0.98, 12.22, 36.03], [-3.44, 4.49, 33.81], [-4.91, 6.42, 33.85], [-3.44, 6.42, 31.85], [0.98, 12.22, 31.87], [-3.44, 4.48, 29.89], [-4.9, 6.43, 29.88], [-3.4, 6.44, 27.96], [0.99, 12.21, 27.86], [-3.39, 4.5, 26.02], [-4.82, 6.46, 25.96], [-3.44, 10.28, 35.73], [-4.91, 8.36, 36.03], [-3.44, 8.35, 33.81], [0.98, 2.56, 33.85], [-3.44, 10.28, 31.85], [-4.91, 8.36, 31.87], [-3.44, 8.37, 29.87], [0.98, 2.56, 29.87], [-3.44, 10.31, 27.9], [-4.89, 8.36, 27.82], [-3.34, 8.45, 25.87], [0.9, 2.57, 25.9], [2.45, 6.42, 35.73], [0.98, 4.5, 36.03], [2.45, 4.49, 33.81], [0.98, 6.42, 33.85], [2.45, 6.42, 31.85], [0.98, 4.5, 31.87], [2.45, 4.5, 29.86], [0.97, 6.43, 29.88], [2.42, 6.41, 27.9], [0.96, 4.49, 27.86], [2.33, 4.52, 25.71], [0.88, 6.46, 25.96], [-0.5, 14.14, 35.73], [-1.97, 12.22, 36.03], [-0.5, 12.21, 33.81], [3.92, 6.42, 33.85], [-0.5, 14.14, 31.85], [-1.97, 12.22, 31.87], [-0.49, 12.22, 29.86], [3.92, 6.42, 29.86], [-0.47, 14.13, 27.9], [-1.97, 12.23, 27.81], [-0.37, 12.24, 25.71], [3.92, 6.42, 25.96], [-0.5, 2.57, 35.73], [3.92, 8.36, 36.03], [-0.5, 0.63, 33.81], [-1.97, 2.56, 33.85], [-0.5, 2.57, 31.85], [3.92, 8.36, 31.87], [-0.49, 0.62, 29.85], [-1.97, 2.54, 29.89], [-0.51, 2.51, 27.92], [3.92, 8.33, 27.77], [-0.44, 0.59, 25.71], [-1.97, 2.56, 25.83]], "largest_force_eV_per_A": 0.064}, "notes_on_the_results": {"warnings": ["The joined cell has rearranged, moving an atom of O in Sm₂O₂Se by 1.7 Å, and another search could end elsewhere."]}, "run_times": ["structure search with the learned potential PET-MAD and D3 (186 atoms): 292 s on 16 vCPUs (AMD EPYC).", "r²SCAN+rVV10 potentials and edges of a bulk crystal in our DFT code (5 atoms): 9 s on 16 vCPUs (Intel Xeon).", "HSE06 band edges of a bulk crystal in our DFT code (5 atoms): 87 s on 16 vCPUs (Intel Xeon).", "r²SCAN+rVV10 relaxation of a slab in our DFT code, 3 runs (90 to 186 atoms): 41 to 1,477 s each on 16 vCPUs (AMD EPYC, Intel Xeon).", "r²SCAN+rVV10 single point of a slab in our DFT code (186 atoms): 395 s on 60 vCPUs (Intel Xeon).", "r²SCAN+rVV10 single point of a slab in our DFT code, 2 runs (90 to 96 atoms): 65 to 74 s each on 16 vCPUs (AMD EPYC)."]}